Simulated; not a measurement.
{"series": "Adsorption of chlorinating gases on Mo(110), with half a layer of O in threefold hollows (2×1)", "what_changes": "the gas", "about": "These values are gathered from the members' own records, and the series may have further members that aren't given here. A pair of members is compared in the methods that have both. The methods disagree on it if two put it in opposite orders, each by more than any stated margin, and it's otherwise too close to tell if one is within that margin. Signs are counted likewise. A percentage is null where the mean size is within the margin. Agreement between methods doesn't show that they're right.", "quantities": [{"quantity": "adsorption energy, in eV", "methods_and_checks": ["Plane-wave PAW DFT, with one adsorbate in a periodic slab's cell. A learned potential proposed the poses, r²SCAN+rVV10 relaxed the best, and the other functionals took its lowest structure, which they relaxed again on metals and left as it was elsewhere, so another form may be lower in them. Each value is for the lowest structure found in which the adsorbate stays whole, counted from the clean slab and the free adsorbate, and is negative for binding. A member that reacted in every start, or in effect in its lowest structure, is missing. Reactions weren't searched for and no barrier was calculated, so a member with no remark on a lower product may be only metastable too. Members can also differ in their cell, as each one's coverage shows, and unlike surfaces in their slab's thickness and in how fully they're ended."], "members": [{"member": "HCl", "note": "0.9 per nm²; Cl partly bonded to the surface's Mo at 2.98 Å, hydrogen-bonded; the search also met a lower product of a reaction, at -2.14 eV in r²SCAN+rVV10; its class is unchecked against measurements", "r²SCAN+rVV10": -0.42, "rev-vdW-DF2": -0.35, "vdW-DF2": -0.28}, {"member": "BCl3", "note": "0.9 per nm²; no bond to the surface; the search also met a lower product of a reaction, at -2.28 eV in r²SCAN+rVV10; its class is unchecked against measurements", "r²SCAN+rVV10": -0.53, "rev-vdW-DF2": -0.42, "vdW-DF2": -0.42}], "agreement": {"margin": 0.05, "all methods": {"on_each_member's_sign": {"agree": 2, "disagree": 0}, "on_each_pair's_order": {"agree": 1, "disagree": 0}}, "rev-vdW-DF2 against r²SCAN+rVV10": {"on_each_member's_sign": {"agree": 2, "disagree": 0}, "on_each_pair's_order": {"agree": 1, "disagree": 0}, "mean_difference": 0.09, "mean_absolute_difference_as_percent_of_the_mean_size": 18.9, "mean_absolute_difference_in_changes_between_members_as_percent_of_their_mean_size": 36.4}, "vdW-DF2 against r²SCAN+rVV10": {"on_each_member's_sign": {"agree": 2, "disagree": 0}, "on_each_pair's_order": {"agree": 1, "disagree": 0}, "mean_difference": 0.125, "mean_absolute_difference_as_percent_of_the_mean_size": 26.3, "mean_absolute_difference_in_changes_between_members_as_percent_of_their_mean_size": 27.3}}}]}